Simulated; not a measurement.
{"series": "Local modes of C_O–Ge_Al in α-Al₂O₃, by charge", "what_changes": "the charge", "about": "These values are gathered from the members' own records, and the series may have further members that aren't given here. A pair of members is compared in the methods that have both. The methods disagree on it if two put it in opposite orders, each by more than any stated margin, and it's otherwise too close to tell if one is within that margin. Signs are counted likewise. A percentage is null where the mean size is within the margin. Agreement between methods doesn't show that they're right.", "quantities": [{"quantity": "the harmonic wavenumber of the highest local vibrational mode of the defect's light atoms and their neighbours, in cm⁻¹", "methods_and_checks": ["Plane-wave PAW DFT in VASP, by finite displacements, in cells of 64 to 224 sites. Each method relaxes the defect itself, on one fixed lattice. A mode counts as local only outside the host's phonon bands, so a defect with none may still vibrate faster than one whose mode lies in a gap between them. Another method's value is for the mode that is highest in r²SCAN, though it may not be that method's own highest. It's r²SCAN's value times their ratio, which may be from a smaller cell or fewer k-points. A small v is a vacancy. For modes of heavier atoms, r²SCAN passed a check against 45 measured lines in semiconductors, with none in an oxide. It found no mode for one. Its harmonic values of the rest were 2.0% off on average and 9% at worst, and its changes between defects in one host were 8% off, with the right sign in 269 of the 270 that were over 3%. HSE06 was about 2% off, and PBEsol and RPBE 3 to 4% too low."], "members": [{"member": "-1", "note": "In r²SCAN it lies 24% above the host's phonon bands. The light atom with the largest share is C (87%), which is nearest to Ge at 1.77 Å and Al at 1.86 Å.", "r²SCAN": 1086.0, "HSE06": 1082.0, "PBEsol": 1065.0, "RPBE": 1077.0}, {"member": "0", "note": "In r²SCAN it lies 12% above the host's phonon bands. The light atom with the largest share is C (85%), which is nearest to Ge at 1.83 Å and Al at 1.91 Å.", "r²SCAN": 984.0, "HSE06": 982.0, "PBEsol": 967.0, "RPBE": 979.0}, {"member": "+1", "note": "In r²SCAN it lies 5% above the host's phonon bands, but so near them that the longest longitudinal optical waves, which the cell lacks, may reach it. The light atom with the largest share is C (83%), which is nearest to Ge at 1.86 Å and Al at 1.97 Å.", "r²SCAN": 923.0, "HSE06": 921.0, "PBEsol": 906.0, "RPBE": 917.0}], "agreement": {"margin": 10.0, "all methods": {"on_each_member's_sign": {"agree": 3, "disagree": 0}, "on_each_pair's_order": {"agree": 3, "disagree": 0}}, "HSE06 against r²SCAN": {"on_each_member's_sign": {"agree": 3, "disagree": 0}, "on_each_pair's_order": {"agree": 3, "disagree": 0}, "mean_difference": -2.67, "mean_absolute_difference_as_percent_of_the_mean_size": 0.3, "mean_absolute_difference_in_changes_between_members_as_percent_of_their_mean_size": 1.2}, "PBEsol against r²SCAN": {"on_each_member's_sign": {"agree": 3, "disagree": 0}, "on_each_pair's_order": {"agree": 3, "disagree": 0}, "mean_difference": -18.3, "mean_absolute_difference_as_percent_of_the_mean_size": 1.8, "mean_absolute_difference_in_changes_between_members_as_percent_of_their_mean_size": 2.5}, "RPBE against r²SCAN": {"on_each_member's_sign": {"agree": 3, "disagree": 0}, "on_each_pair's_order": {"agree": 3, "disagree": 0}, "mean_difference": -6.67, "mean_absolute_difference_as_percent_of_the_mean_size": 0.7, "mean_absolute_difference_in_changes_between_members_as_percent_of_their_mean_size": 2.5}}}]}